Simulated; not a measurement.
{"formula": "BaSnSi2O6", "space_group": "Cmcm", "property": "infrared spectrum", "method": {"name": "r²SCAN, from the harmonic vibrations at Γ and the Born charges", "program": "dft", "known_error": "In our tests of r²SCAN on 200 measured infrared and Raman lines of 41 crystals, half of the frequencies were within 1.6% and nine in ten within 7%, soft ones worst, but no intensity was compared with a measurement."}, "notes": ["By symmetry, the optical modes are 8Ag + 7B1g + 4B2g + 8B3g, seen in Raman spectra alone; 9B1u + 9B2u + 7B3u, seen in infrared spectra alone; and 5Au, seen in neither.", "Only a few kinds of bond are examined in naming a mode's motion, so it may also stretch others.", "The lines are at their harmonic, transverse frequencies. Stability away from Γ wasn't calculated. Intensities are areas, averaged over directions and for a mole of the formula as it's written. A relative one has the largest as 100, and is null where symmetry forbids the line. Brackets give the direction of the field that is absorbed. Only the main shares of the kinetic energy are given.", "The values leave out spin–orbit coupling.", "The remaining notes are on the crystal's structure and ground state.", "The gap in r²SCAN is typically 20 to 30% too narrow, by our tests."], "structure": {"cell": {"a": 5.435, "b": 15.449, "c": 7.205}, "sites": [["Ba", "4c", 0, 0.2851, 0.25], ["Sn", "4c", 0, 0.5792, 0.25], ["Si", "8f", 0, 0.104, 0.5268], ["O", "4a", 0, 0, 0], ["O", "4c", 0, 0.8727, 0.25], ["O", "16h", 0.2463, 0.147, 0.057]], "relaxed_in": "r²SCAN", "starting_structure": "a guess, made by putting other elements into another crystal's structure, and relaxing or resizing it with learned potentials"}, "values": {"infrared_active_lines": 25, "strongest_line_cm-1": 945, "its_intensity_km_per_mol": 1951, "total_intensity_km_per_mol": 7735, "highest_polar_longitudinal_frequency_cm-1": 1193, "lines": [{"frequency_cm-1": 72, "symmetry": "B1g", "relative_intensity": null, "raman_active": true, "kinetic_energy": "Sn 44%, Ba 23%, O 21%"}, {"frequency_cm-1": 79, "symmetry": "B3g", "relative_intensity": null, "raman_active": true, "kinetic_energy": "Sn 60%, Ba 26%"}, {"frequency_cm-1": 90, "symmetry": "B2u (∥ b)", "relative_intensity": 0, "raman_active": false, "kinetic_energy": "O 84%"}, {"frequency_cm-1": 92, "symmetry": "B1g", "relative_intensity": null, "raman_active": true, "kinetic_energy": "Ba 73%, Sn 25%"}, {"frequency_cm-1": 96, "symmetry": "Ag", "relative_intensity": null, "raman_active": true, "kinetic_energy": "Ba 99%"}, {"frequency_cm-1": 99, "symmetry": "B3u (∥ a)", "relative_intensity": 1, "raman_active": false, "kinetic_energy": "Ba 62%, Sn 29%"}, {"frequency_cm-1": 102, "symmetry": "B1u (∥ c)", "relative_intensity": 0, "raman_active": false, "kinetic_energy": "O 63%, Si 20%, Sn 16%"}, {"frequency_cm-1": 114, "symmetry": "B1u (∥ c)", "relative_intensity": 3, "raman_active": false, "kinetic_energy": "Ba 65%, Sn 17%"}, {"frequency_cm-1": 123, "symmetry": "B3g", "relative_intensity": null, "raman_active": true, "kinetic_energy": "Ba 69%"}, {"frequency_cm-1": 123, "symmetry": "Au", "relative_intensity": null, "raman_active": false, "kinetic_energy": "O 79%, Si 21%"}, {"frequency_cm-1": 132, "symmetry": "B3u (∥ a)", "relative_intensity": 2, "raman_active": false, "kinetic_energy": "O 74%"}, {"frequency_cm-1": 134, "symmetry": "Ag", "relative_intensity": null, "raman_active": true, "kinetic_energy": "Sn 92%"}, {"frequency_cm-1": 135, "symmetry": "B2g", "relative_intensity": null, "raman_active": true, "kinetic_energy": "O 89%"}, {"frequency_cm-1": 137, "symmetry": "B2u (∥ b)", "relative_intensity": 5, "raman_active": false, "kinetic_energy": "Ba 63%, Sn 21%"}, {"frequency_cm-1": 167, "symmetry": "Au", "relative_intensity": null, "raman_active": false, "kinetic_energy": "O 100%"}, {"frequency_cm-1": 185, "symmetry": "B1u (∥ c)", "relative_intensity": 16, "raman_active": false, "kinetic_energy": "O 37%, Sn 35%, Si 28%"}, {"frequency_cm-1": 190, "symmetry": "B1g", "relative_intensity": null, "raman_active": true, "kinetic_energy": "O 72%, Sn 17%"}, {"frequency_cm-1": 201, "symmetry": "B3u (∥ a)", "relative_intensity": 17, "raman_active": false, "kinetic_energy": "O 80%, Sn 17%"}, {"frequency_cm-1": 206, "symmetry": "B2u (∥ b)", "relative_intensity": 5, "raman_active": false, "kinetic_energy": "O 39%, Sn 36%, Si 23%"}, {"frequency_cm-1": 218, "symmetry": "B3g", "relative_intensity": null, "raman_active": true, "kinetic_energy": "O 50%, Sn 25%, Si 21%"}, {"frequency_cm-1": 230, "symmetry": "B3u (∥ a)", "relative_intensity": 11, "raman_active": false, "kinetic_energy": "O 88%"}, {"frequency_cm-1": 239, "symmetry": "B1g", "relative_intensity": null, "raman_active": true, "kinetic_energy": "O 84%"}, {"frequency_cm-1": 270, "symmetry": "B1u (∥ c)", "relative_intensity": 2, "raman_active": false, "kinetic_energy": "O 93%"}, {"frequency_cm-1": 330, "symmetry": "Ag", "relative_intensity": null, "raman_active": true, "kinetic_energy": "O 95%"}, {"frequency_cm-1": 336, "symmetry": "B1g", "relative_intensity": null, "raman_active": true, "kinetic_energy": "O 90%"}, {"frequency_cm-1": 341, "symmetry": "B3g", "relative_intensity": null, "raman_active": true, "kinetic_energy": "O 88%"}, {"frequency_cm-1": 357, "symmetry": "B2g", "relative_intensity": null, "raman_active": true, "kinetic_energy": "O 88%"}, {"frequency_cm-1": 360, "symmetry": "Au", "relative_intensity": null, "raman_active": false, "kinetic_energy": "O 94%"}, {"frequency_cm-1": 366, "symmetry": "Ag", "relative_intensity": null, "raman_active": true, "kinetic_energy": "O 84%"}, {"frequency_cm-1": 373, "symmetry": "B3u (∥ a)", "relative_intensity": 7, "raman_active": false, "kinetic_energy": "O 98%"}, {"frequency_cm-1": 387, "symmetry": "B2g", "relative_intensity": null, "raman_active": true, "kinetic_energy": "O 71%, Si 29%"}, {"frequency_cm-1": 398, "symmetry": "B2u (∥ b)", "relative_intensity": 0, "raman_active": false, "kinetic_energy": "O 93%"}, {"frequency_cm-1": 424, "symmetry": "Au", "relative_intensity": null, "raman_active": false, "kinetic_energy": "O 75%, Si 25%"}, {"frequency_cm-1": 425, "symmetry": "B3g", "relative_intensity": null, "raman_active": true, "kinetic_energy": "O 61%, Si 39%"}, {"frequency_cm-1": 429, "symmetry": "B2u (∥ b)", "relative_intensity": 3, "raman_active": false, "kinetic_energy": "O 89%"}, {"frequency_cm-1": 431, "symmetry": "B1u (∥ c)", "relative_intensity": 31, "raman_active": false, "kinetic_energy": "O 63%, Si 37%"}, {"frequency_cm-1": 436, "symmetry": "Ag", "relative_intensity": null, "raman_active": true, "kinetic_energy": "O 83%"}, {"frequency_cm-1": 463, "symmetry": "B1u (∥ c)", "relative_intensity": 13, "raman_active": false, "kinetic_energy": "O 61%, Si 38%"}, {"frequency_cm-1": 473, "symmetry": "B1g", "relative_intensity": null, "raman_active": true, "kinetic_energy": "O 79%, Si 20%"}, {"frequency_cm-1": 481, "symmetry": "B3u (∥ a)", "relative_intensity": 8, "raman_active": false, "kinetic_energy": "O 77%, Si 22%"}, {"frequency_cm-1": 502, "symmetry": "B2u (∥ b)", "relative_intensity": 34, "raman_active": false, "kinetic_energy": "O 68%, Si 31%"}, {"frequency_cm-1": 583, "symmetry": "Ag", "relative_intensity": null, "raman_active": true, "kinetic_energy": "Si 53%, O 46%"}, {"frequency_cm-1": 647, "symmetry": "B2u (∥ b)", "relative_intensity": 5, "raman_active": false, "kinetic_energy": "Si 59%, O 41%"}, {"frequency_cm-1": 649, "symmetry": "B3g", "relative_intensity": null, "raman_active": true, "kinetic_energy": "Si 65%, O 35%"}, {"frequency_cm-1": 763, "symmetry": "Ag", "relative_intensity": null, "raman_active": true, "kinetic_energy": "Si 79%, O 20%"}, {"frequency_cm-1": 876, "symmetry": "B1u (∥ c)", "relative_intensity": 39, "raman_active": false, "kinetic_energy": "O 79%, Si 21%", "motion": "stretches Si–O"}, {"frequency_cm-1": 915, "symmetry": "B3g", "relative_intensity": null, "raman_active": true, "kinetic_energy": "O 62%, Si 38%", "motion": "stretches Si–O"}, {"frequency_cm-1": 927, "symmetry": "Au", "relative_intensity": null, "raman_active": false, "kinetic_energy": "O 53%, Si 47%", "motion": "stretches Si–O"}, {"frequency_cm-1": 930, "symmetry": "B2g", "relative_intensity": null, "raman_active": true, "kinetic_energy": "O 52%, Si 48%", "motion": "stretches Si–O"}, {"frequency_cm-1": 945, "symmetry": "B3u (∥ a)", "relative_intensity": 100, "raman_active": false, "kinetic_energy": "O 54%, Si 45%", "motion": "stretches Si–O"}, {"frequency_cm-1": 947, "symmetry": "B2u (∥ b)", "relative_intensity": 6, "raman_active": false, "kinetic_energy": "O 69%, Si 31%", "motion": "stretches Si–O"}, {"frequency_cm-1": 950, "symmetry": "B1g", "relative_intensity": null, "raman_active": true, "kinetic_energy": "O 53%, Si 46%", "motion": "stretches Si–O"}, {"frequency_cm-1": 965, "symmetry": "Ag", "relative_intensity": null, "raman_active": true, "kinetic_energy": "O 65%, Si 35%", "motion": "stretches Si–O"}, {"frequency_cm-1": 1022, "symmetry": "B1u (∥ c)", "relative_intensity": 41, "raman_active": false, "kinetic_energy": "O 83%, Si 17%", "motion": "stretches Si–O"}, {"frequency_cm-1": 1056, "symmetry": "B3g", "relative_intensity": null, "raman_active": true, "kinetic_energy": "O 84%, Si 16%", "motion": "stretches Si–O"}, {"frequency_cm-1": 1128, "symmetry": "B1u (∥ c)", "relative_intensity": 3, "raman_active": false, "kinetic_energy": "O 85%, Si 15%", "motion": "stretches Si–O"}, {"frequency_cm-1": 1150, "symmetry": "B2u (∥ b)", "relative_intensity": 43, "raman_active": false, "kinetic_energy": "O 82%, Si 18%", "motion": "stretches Si–O"}]}, "ground_state": {"method": "r²SCAN", "program": "dft", "energy_above_hull_meV_per_atom": 1, "magnetic_order": "none"}, "notes_on_the_results": {"notes": ["The Born charges, as means over directions and each element's atoms, are 2.78 for Ba, 2.73 for Sn, 3.32 for Si and −2.03 for O. A line's dipole needn't follow from the mean Born charges, since their principal values run from 1.84 to 3.33 for Sn and from −3.44 to −1.16 for O."]}, "run_times": {"this_property": ["r²SCAN DFPT Γ-point phonons, permittivity and Born charges with their ground state (20 atoms, 36 k-points, further k-points of its own for the field's response): 34 s on 16 vCPUs (AMD EPYC)."]}}